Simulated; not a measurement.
{"material": "I-42d ZnSiAs₂(110) on Cmce P(010)", "family": "junctions of semiconductors and insulators", "design": {"substrate": "P", "film": "ZnSiAs2", "fit": 1}, "method": "One abrupt interface between two stoichiometric slabs in vacuum, at 0 K, with the film strained to the substrate. Indices are on the axes of each space group's standard setting. Each crystal was relaxed beforehand in r²SCAN+rVV10 in VASP. The learned potential PET-MAD ranked its faces and endings, and with D3 chose the arrangement, and but for magnetic metals and some other magnets set the film's thinning and inner displacements and each slab's far face, which DFT holds as they are. r²SCAN+rVV10 in our DFT code (PAW, 480 eV, dipole correction) relaxed up to 6 Å on each side of the interface, and the same atoms of each slab alone, for up to three pairs of endings. The values are those of the pair with the highest work of separation less the cost of its two cuts, which is the potential's less what the bare slabs gain in DFT. Band edges are those of the unstrained bulk crystals in HSE06, plus any spin–orbit shift from r²SCAN in VASP, lined up by the atoms' potentials in each slab's middle, and followed to the interface along any field there.", "check_against_measurements": {"summary": "The valence offsets were compared with published measurements on 103 pairs, whatever face was measured, and the conduction offsets on 40, many of them derived from measured gaps. They were 0.91 and 0.93 eV off (root mean square). Half of the valence offsets were within 0.38 eV, but 19 missed by over 1 eV, and the worst by 3.9 eV. Sorted afterwards, those with a face that is said to be made neutral by a partly filled plane, or with a warning of a field, did no better than predicting no change, and those with a gap of over 6 eV were about 1.2 eV off. The work and the dipole are unchecked. About a fifth of the library was added after this comparison: most of its magnets, ordered alloys and semimetals, every crystal of over 24 atoms, and those with Pr, Nd or a noble gas.", "properties": {"valence offset": {"bar": "missed, with a mean error in a change of 0.92 eV, against a bar of 0.35 and 1.76 for predicting no change", "least_change_taken_as_resolved": "0.95 eV"}, "conduction offset": {"bar": "missed, with a mean error in a change of 0.70 eV, against a bar of 0.35 and 1.42 for predicting no change", "least_change_taken_as_resolved": "0.95 eV"}}}, "known_limit": "Our DFT code often warns that a k-mesh, which is shifted off Γ, lacks the crystal's symmetry. For 107 bulk crystals with that warning, the HSE06 gaps were within 0.1 eV of VASP's. Its effect on the slabs is untested.", "warnings": ["Nothing tests how far the two crystals would react in time, or whether this interface could be grown. Other faces, endings or oxygen contents can give very different values."], "caution": "Some of these results are doubtful; see the notes after them.", "substrate": {"formula": "P", "space_group": "Cmce", "lattice_lengths_A": [3.287, 10.659, 4.484], "face": "(010)", "cells_in_the_ending": 1, "outer_planes_before_relaxing": "P₂, P₂ at 2.1 Å", "hse06_gap_eV": 0.39, "r2scan_rvv10_gap_without_spin_orbit_coupling_eV": 0.01, "spin_orbit_coupling_included": false, "bare_ionisation_energy_eV": 4.66, "bare_electron_affinity_eV": 4.26}, "film": {"formula": "ZnSiAs2", "space_group": "I-42d", "lattice_lengths_A": [5.592, 5.592, 10.902], "face": "(110)", "cells_in_the_ending": 1, "outer_planes_before_relaxing": "ZnSiAs₂, ZnSiAs₂ at 2.0 Å", "on_the_relaxed_bare_face": "each element's outermost atom lies at a depth of 0.0 Å for As, 0.8 Å for Zn and 0.8 Å for Si", "note": "The lattice lengths are the unstrained crystal's, and the bare levels the strained film's.", "hse06_gap_eV": 1.69, "r2scan_rvv10_gap_without_spin_orbit_coupling_eV": 1.37, "spin_orbit_coupling_included": true, "bare_ionisation_energy_eV": 5.42, "bare_electron_affinity_eV": 3.73}, "fit": "2 cells of ZnSiAs₂(110) on 6 of P(010), with [1-10] along [20-1], in 88.4 Å² and 216 atoms; the film is strained by +3.1% and −0.6% in the plane and −0.7% along its normal", "values": {"valence_offset_eV": -0.77, "conduction_offset_eV": 0.53, "work_of_separation_J_per_m2": 0.28, "shortest_distance_across_A": 3.28, "interface_dipole_eV": -0.01, "alignment": "straddling (type I), with the lower conduction edge in P and the higher valence edge in P"}, "standard_errors": {}, "definitions": {"valence_offset_eV": "The film's valence edge less the substrate's.", "conduction_offset_eV": "The film's conduction edge less the substrate's.", "work_of_separation_J_per_m2": "The energy to part the interface into two relaxed slabs, with the film still strained.", "shortest_distance_across_A": "The shortest distance between an atom of the substrate and one of the film.", "interface_dipole_eV": "How far joining raises the film's levels against the substrate's, from where a common vacuum level puts them."}, "search": ["the learned potential PET-MAD, with D3's dispersion, relaxed 32 placings, and has a work of separation of 0.28 J/m² for this one", "P ends, before relaxing and in one cell of its face, in P₂, P₂ at 2.1 Å", "ZnSiAs₂ ends, before relaxing and in one cell of its face, in ZnSiAs₂, ZnSiAs₂ at 2.0 Å"], "other_endings": [], "bonding": "shortest distance across 3.28 Å (As–P, the film's atom first); contacts within 1.17 times their covalent radii and 0.7 Å of both atoms' shortest: none", "structure": {"cell_A": [[6.574, 4.484, 0.0], [-6.574, 8.967, 0.0], [0.0, 0.0, 64.0]], "symbols": "P P P P P P P P P P P P P P P P P P P P P P P P P P P P P P P P P P P P P P P P P P P P P P P P P P P P P P P P P P P P P P P P P P P P P P P P P P P P P P P P P P P P P P P P P P P P P P P P P P P P P P P P P P P P P P P P P P P P P P P P As Zn Si As As Zn Si As As Zn Si As As Zn Si As As Zn Si As As Zn Si As As Zn Si As As Zn Si As As Zn Si As As Zn Si As As Zn Si As As Zn Si As As Zn Si As As Zn Si As As Zn Si As As Zn Si As As Zn Si As As Zn Si As As Zn Si As As Zn Si As As Zn Si As As Zn Si As As Zn Si As As Zn Si As", "substrate_atoms": 120, "positions_from_the_learned_potential_A": [[-1.65, 6.38, 7.68], [-3.3, 4.92, 7.67], [-1.65, 7.16, 9.77], [-3.3, 8.62, 9.76], [-3.29, 6.34, 12.98], [-1.64, 4.87, 12.98], [-3.29, 7.11, 15.1], [-1.64, 8.58, 15.1], [-1.64, 6.34, 18.31], [-3.29, 4.87, 18.31], [-1.64, 7.11, 20.43], [-3.29, 8.58, 20.43], [-3.29, 6.34, 23.64], [-1.64, 4.87, 23.64], [-3.29, 7.11, 25.76], [-1.64, 8.58, 25.76], [-1.64, 6.42, 28.95], [-3.29, 4.96, 28.96], [-1.66, 7.2, 31.05], [-3.28, 8.69, 30.98], [-1.65, 10.86, 7.68], [-3.3, 9.4, 7.67], [-1.65, 11.64, 9.77], [3.28, 4.14, 9.76], [-3.29, 10.82, 12.98], [-1.64, 9.35, 12.98], [3.29, 2.63, 15.1], [4.93, 4.1, 15.1], [-1.64, 10.82, 18.31], [-3.29, 9.35, 18.31], [-1.64, 11.6, 20.43], [3.29, 4.1, 20.43], [-3.29, 10.82, 23.64], [-1.64, 9.35, 23.64], [3.29, 2.63, 25.76], [4.93, 4.1, 25.76], [-1.64, 10.92, 28.95], [-3.29, 9.45, 28.88], [-1.65, 11.67, 31.06], [3.27, 4.17, 31.12], [1.64, 1.89, 7.68], [-0.01, 0.44, 7.67], [1.64, 2.67, 9.77], [-0.01, 4.14, 9.76], [-0.0, 1.85, 12.98], [-4.93, 9.35, 12.98], [0.0, 2.63, 15.1], [1.64, 4.1, 15.1], [1.64, 1.85, 18.31], [-0.0, 0.39, 18.31], [1.64, 2.63, 20.43], [0.0, 4.1, 20.43], [-0.0, 1.85, 23.64], [-4.93, 9.35, 23.64], [0.0, 2.63, 25.76], [1.64, 4.1, 25.76], [1.64, 1.95, 28.93], [-0.0, 0.48, 28.96], [1.63, 2.69, 31.04], [0.01, 4.18, 31.03], [1.64, 6.38, 7.68], [-0.01, 4.92, 7.67], [1.64, 7.16, 9.77], [-0.01, 8.62, 9.76], [-0.0, 6.34, 12.98], [1.64, 4.87, 12.98], [-0.0, 7.11, 15.1], [1.64, 8.58, 15.1], [1.64, 6.34, 18.31], [-0.0, 4.87, 18.31], [1.64, 7.11, 20.43], [0.0, 8.58, 20.43], [-0.0, 6.34, 23.64], [1.64, 4.87, 23.64], [-0.0, 7.11, 25.76], [1.64, 8.58, 25.76], [1.64, 6.41, 28.94], [-0.01, 4.95, 28.94], [1.63, 7.19, 31.04], [-0.01, 8.66, 31.08], [1.64, 10.86, 7.68], [-0.01, 9.4, 7.67], [-4.94, 7.16, 9.77], [-0.01, 13.1, 9.76], [-0.0, 10.82, 12.98], [1.64, 9.35, 12.98], [0.0, 11.6, 15.1], [-4.93, 8.58, 15.1], [1.64, 10.82, 18.31], [-0.0, 9.35, 18.31], [-4.93, 7.11, 20.43], [-0.0, 13.06, 20.43], [-0.0, 10.82, 23.64], [1.64, 9.35, 23.64], [0.0, 11.6, 25.76], [-4.93, 8.58, 25.76], [1.64, 10.91, 29.02], [-0.0, 9.45, 28.99], [-4.92, 7.23, 31.1], [-0.01, 13.17, 31.06], [4.92, 6.38, 7.68], [3.28, 4.92, 7.67], [-1.65, 2.67, 9.77], [3.28, 8.62, 9.76], [3.29, 6.34, 12.98], [4.93, 4.87, 12.98], [3.29, 7.11, 15.1], [-1.64, 4.1, 15.1], [4.93, 6.34, 18.31], [3.29, 4.87, 18.31], [-1.64, 2.63, 20.43], [3.29, 8.58, 20.43], [3.29, 6.34, 23.64], [4.93, 4.87, 23.64], [3.29, 7.11, 25.76], [-1.64, 4.1, 25.76], [4.92, 6.42, 29.0], [3.28, 4.95, 29.01], [-1.65, 2.72, 31.09], [3.28, 8.68, 31.06], [-0.57, 8.74, 56.33], [4.99, 4.45, 55.55], [1.53, 2.15, 55.52], [2.55, 4.19, 56.04], [-3.85, 9.7, 54.09], [-1.34, 9.64, 54.13], [1.87, 5.25, 54.04], [-0.53, 11.94, 53.95], [2.74, 4.14, 52.1], [1.88, 1.86, 52.05], [5.15, 4.09, 52.05], [-0.61, 8.55, 52.03], [-0.61, 11.92, 50.15], [1.87, 5.21, 50.09], [-1.41, 9.7, 50.1], [-3.81, 9.73, 50.05], [-0.53, 8.61, 48.18], [5.16, 4.09, 48.13], [1.87, 1.85, 48.14], [2.68, 4.07, 48.08], [-3.89, 9.68, 46.22], [-1.42, 9.69, 46.17], [1.88, 5.21, 46.17], [-0.53, 11.97, 46.12], [2.76, 4.13, 44.25], [1.87, 1.85, 44.21], [5.16, 4.09, 44.21], [-0.61, 8.55, 44.16], [-0.61, 11.92, 42.29], [1.87, 5.21, 42.24], [-1.41, 9.7, 42.24], [-3.81, 9.73, 42.2], [-0.53, 8.61, 40.33], [5.16, 4.09, 40.28], [1.87, 1.85, 40.28], [2.68, 4.07, 40.23], [-3.89, 9.66, 38.37], [-1.41, 9.7, 38.33], [1.86, 5.21, 38.32], [-0.55, 11.99, 38.27], [2.75, 4.1, 36.42], [1.96, 1.79, 36.3], [5.16, 4.13, 36.33], [-0.57, 8.56, 36.29], [-0.73, 12.01, 34.34], [-4.86, 7.79, 34.76], [-1.75, 9.96, 34.85], [-3.86, 9.89, 34.1], [-0.57, 2.01, 56.33], [-1.59, 6.69, 55.55], [1.53, 8.87, 55.52], [-4.03, 6.43, 56.04], [2.72, 7.46, 54.09], [-1.34, 2.91, 54.13], [-4.7, 7.49, 54.04], [-0.53, 5.22, 53.95], [-3.83, 6.39, 52.1], [1.88, 8.58, 52.05], [-1.43, 6.33, 52.05], [-0.61, 1.83, 52.03], [-0.61, 5.19, 50.15], [-4.7, 7.45, 50.09], [-1.41, 2.97, 50.1], [2.76, 7.48, 50.05], [-0.53, 1.88, 48.18], [-1.41, 6.33, 48.13], [1.87, 8.57, 48.14], [-3.89, 6.31, 48.08], [2.68, 7.43, 46.22], [-1.42, 2.97, 46.17], [-4.7, 7.46, 46.17], [-0.53, 5.24, 46.12], [-3.81, 6.37, 44.25], [1.87, 8.57, 44.21], [-1.41, 6.33, 44.21], [-0.61, 1.83, 44.16], [-0.61, 5.19, 42.29], [-4.7, 7.45, 42.24], [-1.41, 2.97, 42.24], [2.76, 7.48, 42.2], [-0.53, 1.88, 40.33], [-1.41, 6.33, 40.28], [1.87, 8.57, 40.28], [-3.89, 6.31, 40.23], [2.69, 7.43, 38.36], [-1.4, 2.98, 38.33], [-4.72, 7.45, 38.32], [-0.54, 5.26, 38.28], [-3.82, 6.35, 36.41], [1.93, 8.54, 36.31], [-1.42, 6.35, 36.34], [-0.55, 1.84, 36.28], [-0.75, 5.31, 34.31], [1.68, 5.51, 34.77], [-1.73, 3.24, 34.83], [2.7, 7.6, 34.15]], "relaxed_positions_A": [[-1.65, 6.38, 7.68], [-3.3, 4.92, 7.67], [-1.65, 7.16, 9.77], [-3.3, 8.62, 9.76], [-3.29, 6.34, 12.98], [-1.64, 4.87, 12.98], [-3.29, 7.11, 15.1], [-1.64, 8.58, 15.1], [-1.64, 6.34, 18.31], [-3.29, 4.87, 18.31], [-1.64, 7.11, 20.43], [-3.29, 8.58, 20.43], [-3.29, 6.34, 23.64], [-1.64, 4.87, 23.64], [-3.29, 7.11, 25.76], [-1.64, 8.58, 25.76], [-1.65, 6.44, 28.95], [-3.29, 4.96, 28.94], [-1.66, 7.2, 31.08], [-3.28, 8.7, 31.01], [-1.65, 10.86, 7.68], [-3.3, 9.4, 7.67], [-1.65, 11.64, 9.77], [3.28, 4.14, 9.76], [-3.29, 10.82, 12.98], [-1.64, 9.35, 12.98], [3.29, 2.63, 15.1], [4.93, 4.1, 15.1], [-1.64, 10.82, 18.31], [-3.29, 9.35, 18.31], [-1.64, 11.6, 20.43], [3.29, 4.1, 20.43], [-3.29, 10.82, 23.64], [-1.64, 9.35, 23.64], [3.29, 2.63, 25.76], [4.93, 4.1, 25.76], [-1.65, 10.94, 28.94], [-3.29, 9.45, 28.89], [-1.65, 11.67, 31.07], [3.27, 4.17, 31.13], [1.64, 1.89, 7.68], [-0.01, 0.44, 7.67], [1.64, 2.67, 9.77], [-0.01, 4.14, 9.76], [0.0, 1.85, 12.98], [-4.93, 9.35, 12.98], [0.0, 2.63, 15.1], [1.64, 4.1, 15.1], [1.64, 1.85, 18.31], [0.0, 0.39, 18.31], [1.64, 2.63, 20.43], [0.0, 4.1, 20.43], [0.0, 1.85, 23.64], [-4.93, 9.35, 23.64], [0.0, 2.63, 25.76], [1.64, 4.1, 25.76], [1.63, 1.95, 28.94], [-0.01, 0.47, 28.96], [1.63, 2.7, 31.07], [0.01, 4.19, 31.06], [1.64, 6.38, 7.68], [-0.01, 4.92, 7.67], [1.64, 7.16, 9.77], [-0.01, 8.62, 9.76], [0.0, 6.34, 12.98], [1.64, 4.87, 12.98], [0.0, 7.11, 15.1], [1.64, 8.58, 15.1], [1.64, 6.34, 18.31], [0.0, 4.87, 18.31], [1.64, 7.11, 20.43], [0.0, 8.58, 20.43], [0.0, 6.34, 23.64], [1.64, 4.87, 23.64], [0.0, 7.11, 25.76], [1.64, 8.58, 25.76], [1.64, 6.44, 28.95], [-0.0, 4.96, 28.94], [1.64, 7.21, 31.06], [-0.02, 8.67, 31.1], [1.64, 10.86, 7.68], [-0.01, 9.4, 7.67], [-4.94, 7.16, 9.77], [-0.01, 13.1, 9.76], [0.0, 10.82, 12.98], [1.64, 9.35, 12.98], [0.0, 11.6, 15.1], [-4.93, 8.58, 15.1], [1.64, 10.82, 18.31], [0.0, 9.35, 18.31], [-4.93, 7.11, 20.43], [0.0, 13.06, 20.43], [0.0, 10.82, 23.64], [1.64, 9.35, 23.64], [0.0, 11.6, 25.76], [-4.93, 8.58, 25.76], [1.64, 10.92, 29.0], [-0.01, 9.46, 28.99], [-4.92, 7.23, 31.11], [-0.02, 13.16, 31.08], [4.92, 6.38, 7.68], [3.28, 4.92, 7.67], [-1.65, 2.67, 9.77], [3.28, 8.62, 9.76], [3.29, 6.34, 12.98], [4.93, 4.87, 12.98], [3.29, 7.11, 15.1], [-1.64, 4.1, 15.1], [4.93, 6.34, 18.31], [3.29, 4.87, 18.31], [-1.64, 2.63, 20.43], [3.29, 8.58, 20.43], [3.29, 6.34, 23.64], [4.93, 4.87, 23.64], [3.29, 7.11, 25.76], [-1.64, 4.1, 25.76], [4.92, 6.42, 29.0], [3.28, 4.95, 29.01], [-1.64, 2.74, 31.1], [3.28, 8.7, 31.06], [-0.57, 8.72, 56.34], [4.99, 4.43, 55.56], [1.53, 2.13, 55.54], [2.55, 4.18, 56.06], [-3.85, 9.69, 54.11], [-1.34, 9.63, 54.14], [1.87, 5.24, 54.06], [-0.53, 11.93, 53.97], [2.75, 4.13, 52.11], [1.89, 1.85, 52.06], [5.15, 4.07, 52.07], [-0.6, 8.54, 52.05], [-0.6, 11.9, 50.16], [1.88, 5.19, 50.11], [-1.41, 9.68, 50.11], [-3.81, 9.71, 50.07], [-0.52, 8.6, 48.2], [5.16, 4.07, 48.15], [1.88, 1.83, 48.15], [2.69, 4.05, 48.1], [-3.89, 9.66, 46.24], [-1.41, 9.68, 46.18], [1.88, 5.2, 46.19], [-0.52, 11.95, 46.14], [2.76, 4.11, 44.27], [1.88, 1.83, 44.22], [5.17, 4.08, 44.23], [-0.6, 8.54, 44.17], [-0.6, 11.9, 42.31], [1.88, 5.19, 42.26], [-1.41, 9.68, 42.26], [-3.81, 9.71, 42.21], [-0.52, 8.6, 40.34], [5.16, 4.07, 40.3], [1.88, 1.83, 40.3], [2.69, 4.05, 40.24], [-3.9, 9.66, 38.38], [-1.41, 9.7, 38.34], [1.87, 5.19, 38.34], [-0.53, 11.98, 38.29], [2.76, 4.1, 36.43], [1.97, 1.79, 36.29], [5.16, 4.11, 36.36], [-0.56, 8.54, 36.3], [-0.74, 12.01, 34.36], [-4.87, 7.81, 34.78], [-1.75, 9.95, 34.89], [-3.85, 9.88, 34.07], [-0.57, 2.0, 56.34], [-1.58, 6.67, 55.56], [1.53, 8.86, 55.54], [-4.02, 6.42, 56.06], [2.73, 7.45, 54.11], [-1.34, 2.9, 54.14], [-4.7, 7.48, 54.06], [-0.53, 5.2, 53.97], [-3.83, 6.37, 52.11], [1.89, 8.57, 52.06], [-1.42, 6.32, 52.07], [-0.6, 1.82, 52.05], [-0.6, 5.18, 50.16], [-4.7, 7.44, 50.11], [-1.41, 2.96, 50.11], [2.77, 7.47, 50.07], [-0.52, 1.87, 48.2], [-1.41, 6.32, 48.15], [1.88, 8.56, 48.15], [-3.89, 6.3, 48.1], [2.68, 7.42, 46.24], [-1.41, 2.95, 46.18], [-4.69, 7.44, 46.19], [-0.52, 5.23, 46.14], [-3.81, 6.35, 44.27], [1.88, 8.56, 44.22], [-1.41, 6.32, 44.23], [-0.6, 1.81, 44.17], [-0.6, 5.18, 42.31], [-4.7, 7.44, 42.26], [-1.41, 2.96, 42.26], [2.77, 7.47, 42.21], [-0.52, 1.87, 40.34], [-1.41, 6.32, 40.3], [1.88, 8.56, 40.3], [-3.89, 6.3, 40.24], [2.68, 7.42, 38.37], [-1.4, 2.98, 38.33], [-4.71, 7.43, 38.34], [-0.53, 5.25, 38.28], [-3.82, 6.35, 36.42], [1.94, 8.54, 36.32], [-1.42, 6.33, 36.34], [-0.53, 1.82, 36.29], [-0.75, 5.28, 34.32], [1.68, 5.53, 34.8], [-1.75, 3.22, 34.88], [2.69, 7.61, 34.14]], "largest_force_eV_per_A": 0.047}, "notes_on_the_results": {"warnings": ["r²SCAN all but closes P's gap, so its edges are less sure."]}, "run_times": ["structure search with the learned potential PET-MAD and D3 (216 atoms): 503 s on 16 vCPUs (AMD EPYC).", "r²SCAN+rVV10 potentials and edges of a bulk crystal in our DFT code, 2 runs (4 to 8 atoms): 6 to 8 s each on 16 vCPUs (AMD EPYC).", "HSE06 band edges of a bulk crystal in our DFT code, 2 runs (4 to 8 atoms): 7 to 18 s each on 16 vCPUs (AMD EPYC, Intel Xeon).", "r²SCAN+rVV10 relaxation of a slab in our DFT code, 3 runs (96 to 216 atoms): 153 to 703 s each on 16 vCPUs (Intel Xeon).", "r²SCAN+rVV10 single point of a slab in our DFT code, 3 runs (96 to 216 atoms): 64 to 1,322 s each on 16 vCPUs (Intel Xeon)."]}